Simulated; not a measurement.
{"material": "P6₃/mmc Tc(0001) on P4₂/mnm ZnF₂(101)", "family": "metals on semiconductors and insulators", "design": {"substrate": "ZnF2", "film": "Tc", "fit": 1}, "method": "One abrupt interface between two stoichiometric slabs in vacuum, at 0 K, with the film strained to the substrate. Indices are on the axes of each space group's standard setting. Each crystal was relaxed beforehand in r²SCAN+rVV10 in VASP. The learned potential PET-MAD ranked its faces and endings, and with D3 chose the arrangement, and but for magnetic metals and some other magnets set the film's thinning and inner displacements and each slab's far face, which DFT holds as they are. r²SCAN+rVV10 in our DFT code (PAW, 480 eV, dipole correction) relaxed up to 6 Å on each side of the interface, and the same atoms of each slab alone, for up to three pairs of endings. The values are those of the pair with the highest work of separation less the cost of its two cuts, which is the potential's less what the bare slabs gain in DFT. Band edges are those of the unstrained bulk crystals in HSE06, plus any spin–orbit shift from r²SCAN in VASP, lined up by the atoms' potentials in each slab's middle, and followed to the interface along any field there.", "check_against_measurements": {"summary": "The barriers were compared with published measurements on 249 pairs, whatever face was measured and with a pair's two barriers related by its measured gap, and were 0.45 eV off for electrons and 0.53 for holes (root mean square), with the largest misses on wide gaps. Their differences between two substrates under one metal beat predicting none, though for electrons only narrowly without the gaps of over 5 eV, but those between two metals on one substrate didn't: they were 0.44 eV off against 0.38, though 70% of those measured at 0.2 eV or more had the right sign. The works were compared with those of 62 pairs, mostly from liquid drops on ceramics or glass and then raised by 28% (the median by which the solid metals' calculated surface energies exceed their liquids' measured surface tensions), and were 0.76 J/m² too high on average, most of all on nitrides, SiC and diamond, and their differences were worse than predicting none (1.04 against 0.54 J/m²). The dipole is unchecked. Where two metals' barriers were calculated to differ by 0.65 eV or more, the measured difference was typically a third of that, so a ranking of metals is the calculation's, and may not hold in real contacts. The 25 electron barriers that were calculated at 0.6 eV or less, with 1.5 eV or more for holes, were 0.5 eV too low on average. About a fifth of the library was added after this comparison: most of its magnets, ordered alloys and semimetals, every crystal of over 24 atoms, and those with Pr, Nd or a noble gas. Eleven electron barriers with those metals, seven of them Cr's, were then 0.77 eV off, or 0.43 without Cr on BN, which was 2.2 eV too low. Three more were stopped unfinished.", "properties": {"electron barrier": {"bar": "missed, with an error in a change of substrate of 0.63 eV, against a bar of 0.40 and 1.31 for predicting no change", "least_change_taken_as_resolved": "0.65 eV"}, "hole barrier": {"bar": "missed, with an error in a change of substrate of 0.80 eV, against a bar of 0.40 and 1.71 for predicting no change", "least_change_taken_as_resolved": "0.8 eV"}}, "failed": {"a barrier's change between two metals on one substrate": "an error of 0.44 eV, against a bar of 0.40 and 0.38 for predicting no change", "work of separation": "an error in a change of 1.04 J/m², against a bar of 0.45 and 0.54 for predicting no change"}}, "known_limit": "Against measurements of liquid metals on crystals with a gap, this method's works of separation did worse than predicting no change. They are those of ideal, clean faces, and can be many times the measured ones, above all on diamond, SiC and nitrides.", "warnings": ["Nothing tests how far the two crystals would react in time, or whether this interface could be grown. Other faces, endings or oxygen contents can give very different values."], "substrate": {"formula": "ZnF2", "space_group": "P4_2/mnm", "lattice_lengths_A": [4.683, 4.683, 3.132], "face": "(101)", "cells_in_the_ending": 1, "outer_planes_before_relaxing": "F₂, Zn₂ at 0.8 Å, F₂ at 1.6 Å, F₂ at 2.6 Å", "on_the_relaxed_bare_face": "each element's outermost atom lies at a depth of 0.0 Å for F and 0.8 Å for Zn", "hse06_gap_eV": 6.15, "r2scan_rvv10_gap_without_spin_orbit_coupling_eV": 4.2, "spin_orbit_coupling_included": true, "bare_ionisation_energy_eV": 9.84, "bare_electron_affinity_eV": 3.69}, "film": {"formula": "Tc", "space_group": "P6_3/mmc", "lattice_lengths_A": [2.733, 2.733, 4.377], "face": "(0001)", "cells_in_the_ending": 1, "outer_planes_before_relaxing": "Tc, Tc at 2.2 Å", "note": "The lattice lengths are the unstrained crystal's, and the bare levels the strained film's.", "bare_work_function_eV": 4.72}, "fit": "4 cells of Tc(0001) on 1 of ZnF₂(101), with [1-100] along [010], in 26.4 Å² and 66 atoms; the film is strained by +3.1% and −1.1% in the plane and −0.4% along its normal", "values": {"electron_barrier_eV": 1.79, "hole_barrier_eV": 4.36, "work_of_separation_J_per_m2": 1.15, "shortest_distance_across_A": 2.19, "interface_dipole_eV": -0.76}, "standard_errors": {}, "definitions": {"electron_barrier_eV": "The substrate's conduction edge less the Fermi level.", "hole_barrier_eV": "The Fermi level less the substrate's valence edge.", "work_of_separation_J_per_m2": "The energy to part the interface into two relaxed slabs, with the film still strained.", "shortest_distance_across_A": "The shortest distance between an atom of the substrate and one of the film.", "interface_dipole_eV": "How far joining raises the film's levels against the substrate's, from where a common vacuum level puts them."}, "search": ["the learned potential PET-MAD, with D3's dispersion, relaxed 32 placings, and has a work of separation of 1.53 J/m² for this one", "ZnF₂ ends, before relaxing and in one cell of its face, in F₂, Zn₂ at 0.8 Å, F₂ at 1.6 Å, F₂ at 2.6 Å", "Tc ends, before relaxing and in one cell of its face, in Tc, Tc at 2.2 Å"], "other_endings": [], "bonding": "shortest distance across 2.19 Å (Tc–F, the film's atom first); contacts within 1.17 times their covalent radii and 0.7 Å of both atoms' shortest: Tc–F 7.6 per nm² at 2.19–2.21 Å, Tc–Zn 7.6 per nm² at 2.94–2.98 Å", "structure": {"cell_A": [[4.683, 0.0, 0.0], [0.0, 5.634, 0.0], [0.0, 0.0, 43.2]], "symbols": "F F Zn Zn F F F F Zn Zn F F F F Zn Zn F F F F Zn Zn F F F F Zn Zn F F F F Zn Zn F F F F Zn Zn F F Tc Tc Tc Tc Tc Tc Tc Tc Tc Tc Tc Tc Tc Tc Tc Tc Tc Tc Tc Tc Tc Tc Tc Tc", "substrate_atoms": 42, "positions_from_the_learned_potential_A": [[1.4, 3.61, 6.75], [0.94, 0.8, 6.75], [0.14, 4.87, 7.54], [2.2, 2.05, 7.53], [3.27, 0.37, 8.21], [3.75, 3.18, 8.21], [1.42, 1.88, 9.38], [0.92, 4.7, 9.38], [4.65, 3.05, 10.08], [2.38, 0.24, 10.07], [3.26, 4.24, 10.87], [3.77, 1.42, 10.87], [1.42, 0.15, 11.9], [0.92, 2.97, 11.9], [0.0, 1.33, 12.69], [2.34, 4.15, 12.69], [3.26, 2.51, 13.48], [3.76, 5.33, 13.48], [1.42, 4.04, 14.5], [0.92, 1.23, 14.5], [0.0, 5.22, 15.29], [2.34, 2.41, 15.29], [3.26, 0.77, 16.08], [3.76, 3.59, 16.08], [1.42, 2.3, 17.11], [0.92, 5.12, 17.11], [0.0, 3.48, 17.89], [2.34, 0.67, 17.89], [3.26, 4.66, 18.68], [3.76, 1.84, 18.68], [1.48, 0.59, 19.77], [0.87, 3.4, 19.77], [4.65, 1.71, 20.47], [2.38, 4.53, 20.47], [3.15, 2.83, 21.26], [3.88, 0.01, 21.26], [1.55, 4.57, 22.39], [0.79, 1.74, 22.39], [0.08, 5.63, 23.1], [2.26, 2.81, 23.1], [3.13, 1.03, 23.61], [3.91, 3.83, 23.61], [1.91, 3.75, 36.45], [1.19, 5.16, 34.37], [1.92, 3.74, 32.18], [1.18, 5.15, 30.05], [1.93, 3.73, 27.84], [1.18, 5.14, 25.79], [1.91, 0.93, 36.45], [1.19, 2.34, 34.37], [1.92, 0.92, 32.18], [1.18, 2.33, 30.05], [1.93, 0.92, 27.82], [1.15, 2.3, 25.8], [4.26, 5.15, 36.45], [3.53, 0.93, 34.37], [4.27, 5.15, 32.18], [3.52, 0.93, 30.04], [4.25, 5.16, 27.78], [3.51, 0.96, 25.72], [4.26, 2.34, 36.45], [3.53, 3.75, 34.37], [4.27, 2.33, 32.18], [3.52, 3.75, 30.05], [4.24, 2.35, 27.8], [3.53, 3.77, 25.72]], "relaxed_positions_A": [[1.4, 3.61, 6.75], [0.94, 0.8, 6.75], [0.14, 4.87, 7.54], [2.2, 2.05, 7.53], [3.27, 0.37, 8.21], [3.75, 3.18, 8.21], [1.42, 1.88, 9.38], [0.92, 4.7, 9.38], [4.65, 3.05, 10.08], [2.38, 0.24, 10.07], [3.26, 4.24, 10.87], [3.77, 1.42, 10.87], [1.42, 0.15, 11.9], [0.92, 2.97, 11.9], [0.0, 1.33, 12.69], [2.34, 4.15, 12.69], [3.26, 2.51, 13.48], [3.76, 5.33, 13.48], [1.42, 4.04, 14.5], [0.92, 1.23, 14.5], [0.0, 5.22, 15.29], [2.34, 2.41, 15.29], [3.26, 0.77, 16.08], [3.76, 3.59, 16.08], [1.42, 2.3, 17.11], [0.92, 5.12, 17.11], [0.0, 3.48, 17.89], [2.34, 0.67, 17.89], [3.26, 4.66, 18.68], [3.76, 1.84, 18.68], [1.47, 0.6, 19.73], [0.88, 3.41, 19.73], [4.66, 1.75, 20.49], [2.37, 4.55, 20.49], [3.15, 2.84, 21.26], [3.9, 0.02, 21.21], [1.56, 4.57, 22.36], [0.84, 1.74, 22.36], [0.06, 5.63, 23.07], [2.28, 2.84, 23.17], [3.16, 1.05, 23.59], [3.97, 3.84, 23.6], [1.89, 3.73, 36.45], [1.17, 5.14, 34.37], [1.9, 3.73, 32.18], [1.15, 5.13, 30.09], [1.89, 3.71, 27.81], [1.12, 5.14, 25.81], [1.89, 0.91, 36.45], [1.17, 2.32, 34.37], [1.9, 0.91, 32.18], [1.15, 2.32, 30.1], [1.89, 0.91, 27.8], [1.1, 2.28, 25.8], [4.23, 5.14, 36.45], [3.51, 0.92, 34.37], [4.24, 5.13, 32.18], [3.5, 0.91, 30.09], [4.21, 5.14, 27.81], [3.46, 0.94, 25.75], [4.23, 2.32, 36.45], [3.51, 3.73, 34.37], [4.24, 2.32, 32.18], [3.5, 3.73, 30.08], [4.2, 2.32, 27.81], [3.48, 3.74, 25.76]], "largest_force_eV_per_A": 0.045}, "run_times": ["structure search with the learned potential PET-MAD and D3 (66 atoms): 163 s on 16 vCPUs (AMD EPYC).", "r²SCAN+rVV10 potentials and edges of a bulk crystal in our DFT code (6 atoms): 5 s on 16 vCPUs (AMD EPYC).", "HSE06 band edges of a bulk crystal in our DFT code (6 atoms): 7 s on 16 vCPUs (AMD EPYC).", "r²SCAN+rVV10 relaxation of a slab in our DFT code, 3 runs (24 to 66 atoms): 40 to 281 s each on 16 vCPUs (AMD EPYC, Intel Xeon).", "r²SCAN+rVV10 single point of a slab in our DFT code, 3 runs (24 to 66 atoms): 20 to 215 s each on 16 vCPUs (AMD EPYC)."]}